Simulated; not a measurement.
{"formula": "Sr4Mg3F14", "space_group": "P-62m", "property": "orbital make-up of the electronic states", "method": {"name": "r²SCAN, with Löwdin's projections of the states", "program": "our DFT code", "known_error": "In our tests on 61 crystals, our DFT code and VASP agreed within 0.05 eV on a centre and 1 point on a share nine times in ten, but another choice of orbitals often changes a share by 10 to 60% of itself, and typically moves a centre by 0.1 eV, or by 0.3 for an early metal's d and 0.7 for a metal's p."}, "notes": ["Our DFT code projects the states on free atoms' orbitals, made orthogonal by Löwdin's method, and our own script averages over energy, so counts and shares are approximate.", "A shell's centre is the mean energy of the middle 80% of its filled states, over all its element's atoms, and its marks are the means around their 10% and 90% points. Its count includes its share of the bonds, so a formally empty shell has one too.", "What a shell has below the lowest energy that is counted, as in the 2s bands of N, O and F, is left out, so its count can be short.", "Energies are from the valence-band top, and states are counted down to −12 eV. A shell may have gaps between its marks, so its centre is a mean and needn't be a level. Weight in a distant band can pull a mark far out, and the centre too.", "The shares of the highest filled and the lowest empty state are means over any states that are degenerate with them. Those within 0.3 eV can differ, since a flatter band nearby can outweigh that state.", "The empty d shell of Sr is projected on for the shares, and not for the counts.", "The d shell of Sr is wide enough to take in part of the neighbours' states, so its weight in the filled states can be too high.", "The remaining notes are on the crystal's structure and ground state.", "The gap of a halide in r²SCAN is typically 25 to 35% too narrow, by our tests."], "caution": "Some of these results are doubtful; see the notes after them.", "values": {"filled_shells": {"F 2p": {"electrons_per_atom": 5.8, "centre_eV": -1.08, "lower_mark_eV": -2.6, "upper_mark_eV": -0.2}}, "shares_within_0.3_eV_of_the_valence_band_top_percent": {"F 2p": 98, "Sr 4d": 1, "the rest": 1}, "shares_within_0.3_eV_of_the_conduction_band_bottom_percent": {"Sr 4d": 9, "F 2p": 2, "the rest": 89}, "shares_of_the_highest_filled_state_percent": {"F 2p": 98, "the rest": 1}, "shares_of_the_lowest_empty_state_percent": {"Sr 4d": 8, "F 2p": 1, "the rest": 91}}, "structure": {"cell": {"a": 6.674, "c": 7.169}, "sites": [["Sr", "2c", "1/3", "2/3", 0], ["Sr", "2e", 0, 0, 0.2377], ["Mg", "3g", 0.4619, 0, 0.5], ["F", "2d", "1/3", "2/3", 0.5], ["F", "3f", 0.7345, 0, 0], ["F", "3g", 0.7571, 0, 0.5], ["F", "6i", 0.3928, 0, 0.2369]], "relaxed_in": "r²SCAN", "starting_structure": "a guess, made by putting other elements into another crystal's structure, and relaxing or resizing it with learned potentials"}, "ground_state": {"method": "r²SCAN", "program": "our DFT code", "energy_above_hull_meV_per_atom": 25, "magnetic_order": "none"}, "notes_on_the_results": {"notes": ["The rest of the states lies in shells that aren't named, such as most elements' outer s, or in no orbital, as between the atoms. At the conduction-band bottom it is so large that the named shells are a poor description. Most metals' empty p shells aren't projected on, so their neighbours' counts and shares take in part of that weight."]}, "run_times": {"this_property": ["Our DFT code, r²SCAN single point with density of states, 2 runs (21 atoms, 100 k-points, 800-point k-mesh for the density of states): 27 to 32 s each on 16 vCPUs (AMD EPYC).", "Of these, the runs added for the analysis of the shells (methods run: r²SCAN) used 7.2 vCPU-minutes.", "Of these, the runs added for the analysis of the band edges (methods run: r²SCAN) used 8.5 vCPU-minutes.", "A calculation may also rest on runs that weren't added for it."]}}